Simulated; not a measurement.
{"formula": "Gd8Sn3O8", "space_group": "C2/m", "property": "plasma frequency and Fermi velocity", "method": {"name": "r²SCAN", "program": "The DFT code and BoltzTraP2 26.3.1", "known_error": "In our tests on 28 metals, its plasma frequencies missed the measured ones by 13% in the median and were mostly too high, most of all in the magnets Fe and FeSn, at 1.7 and 2.6 times the measured."}, "notes": ["BoltzTraP2 interpolated the bands from 421 irreducible k-points. The sums over the Fermi surface are at 300 K, without spin–orbit coupling. The plasma frequency is Drude's, unscreened. All electrons are taken to have one mean free path λ, which isn't calculated. Correlations that make electrons heavier are left out.", "These are the figures of the magnetic order that is given, and can change much with that order.", "The remaining notes are on the crystal's structure and ground state.", "Without a U, r²SCAN can turn an insulating oxide or halide with moments into a metal.", "r²SCAN can choose the wrong magnetic order in a metal."], "caution": "Some of these results are doubtful; see the notes after them.", "structure": {"cell": {"a": 14.07, "b": 3.809, "c": 15, "beta": 111.19}, "sites": [["Gd", "4i", 0.1214, 0, 0.6476], ["Gd", "4i", 0.2814, 0, 0.9137], ["Gd", "4i", 0.3556, 0, 0.5762], ["Gd", "4i", 0.4484, 0, 0.1781], ["Sn", "2a", 0, 0, 0], ["Sn", "4i", 0.162, 0, 0.2499], ["O", "4i", 0.1212, 0, 0.794], ["O", "4i", 0.1684, 0, 0.5119], ["O", "4i", 0.2946, 0, 0.0676], ["O", "4i", 0.471, 0, 0.3673]], "relaxed_in": "r²SCAN", "starting_structure": "a guess, made by putting other elements into another crystal's structure, and relaxing or resizing it with learned potentials"}, "values": {"plasma_frequency_eV": 2.94, "rms_fermi_velocity_1e5_m_per_s": 11.1, "resistivity_times_mean_free_path_1e-16_ohm_m2": 63.2, "lowest_plasma_frequency_eV": 0.23, "highest_plasma_frequency_eV": 5.07, "resistivity_times_mean_free_path_along_best_axis_1e-16_ohm_m2": 21.3, "resistivity_times_mean_free_path_along_worst_axis_1e-16_ohm_m2": null}, "ground_state": {"method": "r²SCAN", "program": "dft", "energy_above_hull_meV_per_atom": 0, "magnetic_order": "antiferromagnetic", "kind_of_order_is_decided_in_this_method": false}, "notes_on_the_results": {"notes": ["The plasma frequency is 5.07 eV along b, 0.43 at 2° from the normal to the ab plane and 0.23 at 2° from a, with a root mean square of 2.94.", "The resistivity times λ is 21.3 × 10⁻¹⁶ Ω m² along b, 3000 at 3° from the normal to the ab plane and 10000 at 3° from a, with a harmonic mean of 63.2. A product of over 999 isn't given as a value, since it is only rough, and the k-mesh's noise can make it far too low.", "Its free electrons move almost only along one direction. Such a metal often opens a gap by a Peierls distortion, which needs a larger cell or less symmetry than the relaxation allows.", "The remaining notes are on the crystal's structure and ground state.", "The magnetic order is undecided, since the lowest states are too close to rank with confidence."]}, "run_times": {"this_property": ["r²SCAN single point with band energies, 5 runs (19 atoms, 324 k-points, spin-polarised): from 5.4 min (bands at 64 k-points) to 16 min (bands at 421 k-points) on 16 vCPUs (AMD EPYC), summing to 42 min.", "BoltzTraP2, band interpolation and Boltzmann transport, 3 runs (19 atoms, 8 bands): from 3 s (64 irreducible k-points) to 3 s (421 irreducible k-points) on 4 vCPUs, summing to 9 s.", "Together these used 11 vCPU-hours."]}}